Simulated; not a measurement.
{"material": "P-3m1 SrMg₂Sb₂(0001) on I4/mmm Bi₂O₂Se(103)", "family": "junctions of semiconductors and insulators", "design": {"substrate": "Bi2O2Se", "film": "SrMg2Sb2", "fit": 1}, "method": "One abrupt interface between two stoichiometric slabs in vacuum, at 0 K, with the film strained to the substrate. Indices are on the axes of each space group's standard setting. Each crystal was relaxed beforehand in r²SCAN+rVV10 in VASP. The learned potential PET-MAD ranked its faces and endings, and with D3 chose the arrangement, and but for magnetic metals and some other magnets set the film's thinning and inner displacements and each slab's far face, which DFT holds as they are. r²SCAN+rVV10 in our DFT code (PAW, 480 eV, dipole correction) relaxed up to 6 Å on each side of the interface, and the same atoms of each slab alone, for up to three pairs of endings. The values are those of the pair with the highest work of separation less the cost of its two cuts, which is the potential's. Band edges are those of the unstrained bulk crystals in HSE06, plus any spin–orbit shift, lined up by the atoms' potentials in each slab's middle, and followed to the interface along any field there. The spin–orbit shifts of Bi₂O₂Se are HSE06's own, on that build. They're how far the whole zone's edges move, against the mean potential, when the coupling is turned on. The spin–orbit shifts of SrMg₂Sb₂ are from r²SCAN in VASP.", "check_against_measurements": {"summary": "The valence offsets were compared with published measurements on 103 pairs, whatever face was measured, and the conduction offsets on 40, many of them derived from measured gaps. They were 0.91 and 0.93 eV off (root mean square). Half of the valence offsets were within 0.38 eV, but 19 missed by over 1 eV, and the worst by 3.9 eV. Sorted afterwards, those with a face that is said to be made neutral by a partly filled plane, or with a warning of a field, did no better than predicting no change, and those with a gap of over 6 eV were about 1.2 eV off. The work and the dipole are unchecked. About a fifth of the library was added after this comparison: most of its magnets, ordered alloys and semimetals, every crystal of over 24 atoms, and those with Pr, Nd or a noble gas.", "properties": {"valence offset": {"bar": "missed, with a mean error in a change of 0.92 eV, against a bar of 0.35 and 1.76 for predicting no change", "least_change_taken_as_resolved": "0.95 eV"}, "conduction offset": {"bar": "missed, with a mean error in a change of 0.70 eV, against a bar of 0.35 and 1.42 for predicting no change", "least_change_taken_as_resolved": "0.95 eV"}}}, "known_limit": "Our DFT code often warns that a k-mesh, which is shifted off Γ, lacks the crystal's symmetry. For 107 bulk crystals with that warning, the HSE06 gaps were within 0.1 eV of VASP's. Its effect on the slabs is untested.", "warnings": ["Nothing tests how far the two crystals would react in time, or whether this interface could be grown. Other faces, endings or oxygen contents can give very different values."], "caution": "Some of these results are doubtful; see the notes after them.", "substrate": {"formula": "Bi2O2Se", "space_group": "I4/mmm", "lattice_lengths_A": [3.884, 3.884, 12.224], "face": "(103)", "cells_in_the_ending": 1, "outer_planes_before_relaxing": "O, BiSe at 0.6 Å, Bi at 0.9 Å, O at 1.4 Å", "on_the_relaxed_bare_face": "each element's outermost atom lies at a depth of 0.0 Å for O, 0.6 Å for Bi and 0.8 Å for Se", "hse06_gap_eV": 0.86, "r2scan_rvv10_gap_without_spin_orbit_coupling_eV": 0.85, "spin_orbit_coupling_included": true, "bare_ionisation_energy_eV": 5.48, "bare_electron_affinity_eV": 4.62}, "film": {"formula": "SrMg2Sb2", "space_group": "P-3m1", "lattice_lengths_A": [4.714, 4.714, 7.824], "face": "(0001)", "cells_in_the_ending": 1, "outer_planes_before_relaxing": "Mg, Sb at 0.9 Å, Sr at 2.9 Å", "on_the_relaxed_bare_face": "each element's outermost atom lies at a depth of 0.0 Å for Mg, 0.6 Å for Sb and 2.7 Å for Sr", "note": "The lattice lengths are the unstrained crystal's, and the bare levels the strained film's.", "hse06_gap_eV": 1.29, "r2scan_rvv10_gap_without_spin_orbit_coupling_eV": 1.3, "spin_orbit_coupling_included": true, "bare_ionisation_energy_eV": 3.92, "bare_electron_affinity_eV": 2.62}, "fit": "7 cells of SrMg₂Sb₂(0001) on 4 of Bi₂O₂Se(103), with [1-100] along [010], in 131.2 Å² and 265 atoms; the film is strained by +2.4% and −4.8% in the plane and +1.0% along its normal", "values": {"valence_offset_eV": null, "conduction_offset_eV": null, "work_of_separation_J_per_m2": 0.89, "shortest_distance_across_A": 1.97, "interface_dipole_eV": null, "alignment": null}, "standard_errors": {"valence_offset_eV": null, "conduction_offset_eV": null, "interface_dipole_eV": null}, "definitions": {"valence_offset_eV": "The film's valence edge less the substrate's.", "conduction_offset_eV": "The film's conduction edge less the substrate's.", "work_of_separation_J_per_m2": "The energy to part the interface into two relaxed slabs, with the film still strained.", "shortest_distance_across_A": "The shortest distance between an atom of the substrate and one of the film.", "interface_dipole_eV": "How far joining raises the film's levels against the substrate's, from where a common vacuum level puts them.", "standard_errors": "Rough allowances for tied endings, a field in a slab, charge in r²SCAN's bands or a semimetal's gap on the k-mesh. They aren't statistical, and leave out the method's own error."}, "search": ["the learned potential PET-MAD, with D3's dispersion, relaxed 32 placings, and has a work of separation of 0.93 J/m² for this one", "Bi₂O₂Se ends, before relaxing and in one cell of its face, in O, BiSe at 0.6 Å, Bi at 0.9 Å, O at 1.4 Å", "SrMg₂Sb₂ ends, before relaxing and in one cell of its face, in Mg, Sb at 0.9 Å, Sr at 2.9 Å"], "other_endings": [], "bonding": "shortest distance across 1.97 Å (Mg–O, the film's atom first); contacts within 1.17 times their covalent radii and 0.7 Å of both atoms' shortest: Mg–O 2.3 per nm² at 1.97–2.02 Å, Mg–Se 3.0 per nm² at 2.53–2.76 Å, Sb–Bi 1.5 per nm² at 2.95–3.24 Å, Mg–Bi 0.8 per nm² at 3.24 Å", "structure": {"cell_A": [[7.769, 0.0, 0.0], [-3.884, 16.889, 0.0], [0.0, 0.0, 57.6]], "symbols": "O Bi Se Bi O O Bi Se Bi O O Bi Se Bi O O Bi Se Bi O O Bi Se Bi O O Bi Se Bi O O Bi Se Bi O O Bi Se Bi O O Bi Se Bi O O Bi Se Bi O O Bi Se Bi O O Bi Se Bi O O Bi Se Bi O O Bi Se Bi O O Bi Se Bi O O Bi Se Bi O O Bi Se Bi O O Bi Se Bi O O Bi Se Bi O O Bi Se Bi O O Bi Se Bi O O Bi Se Bi O O Bi Se Bi O O Bi Se Bi O O Bi Se Bi O O Bi Se Bi O O Bi Se Bi O O Bi Se Bi O O Bi Se Bi O O Bi Se Bi O O Bi Se Bi O O Bi Se Bi O Mg Sb Sr Sb Mg Mg Sb Sr Sb Mg Mg Sb Sr Sb Mg Mg Sb Sr Sb Mg Mg Sb Sr Sb Mg Mg Sb Sr Sb Mg Mg Sb Sr Sb Mg Mg Sb Sr Sb Mg Mg Sb Sr Sb Mg Mg Sb Sr Sb Mg Mg Sb Sr Sb Mg Mg Sb Sr Sb Mg Mg Sb Sr Sb Mg Mg Sb Sr Sb Mg Mg Sb Sr Sb Mg Mg Sb Sr Sb Mg Mg Sb Sr Sb Mg Mg Sb Sr Sb Mg Mg Sb Sr Sb Mg Mg Sb Sr Sb Mg Mg Sb Sr Sb Mg", "substrate_atoms": 160, "positions_from_the_learned_potential_A": [[1.91, 6.69, 6.6], [1.92, 4.45, 7.13], [-0.01, 1.99, 7.4], [-0.08, 7.52, 7.44], [-0.02, 5.38, 7.94], [1.93, 4.14, 9.33], [1.94, 1.85, 9.73], [1.97, 7.63, 9.96], [-0.01, 4.98, 10.28], [-0.01, 2.8, 10.75], [1.94, 1.41, 12.11], [-0.0, 7.6, 12.65], [1.94, 4.96, 12.81], [-0.0, 2.32, 12.98], [-0.0, 0.07, 13.52], [-0.0, 7.17, 14.92], [-0.0, 4.92, 15.46], [1.94, 2.28, 15.63], [1.94, 8.08, 15.79], [1.94, 5.83, 16.33], [-0.0, 4.49, 17.73], [-0.0, 2.24, 18.27], [-0.0, 8.04, 18.44], [1.94, 5.4, 18.61], [1.94, 3.15, 19.14], [-0.0, 1.81, 20.55], [1.94, 8.0, 21.08], [-0.0, 5.36, 21.25], [1.94, 2.72, 21.42], [1.94, 0.47, 21.95], [1.94, 7.57, 23.38], [1.91, 5.34, 23.77], [-0.05, 2.64, 23.98], [2.02, 0.02, 24.19], [-0.06, 6.17, 24.72], [1.93, 4.87, 25.97], [1.82, 2.72, 26.47], [3.87, 16.7, 26.76], [0.08, 5.79, 26.97], [0.17, 3.6, 27.59], [-0.03, 15.13, 6.6], [-0.02, 12.89, 7.13], [-1.95, 10.44, 7.4], [-2.02, 15.97, 7.44], [-1.96, 13.82, 7.94], [-0.01, 12.58, 9.33], [-0.0, 10.29, 9.73], [0.03, 16.08, 9.96], [-1.95, 13.43, 10.28], [-1.95, 11.24, 10.75], [-0.0, 9.85, 12.11], [-1.94, 16.04, 12.65], [0.0, 13.4, 12.81], [-1.94, 10.76, 12.98], [-1.94, 8.51, 13.52], [-1.94, 15.61, 14.92], [-1.94, 13.36, 15.46], [-0.0, 10.72, 15.63], [0.0, 16.53, 15.79], [0.0, 14.27, 16.33], [-1.94, 12.93, 17.73], [-1.94, 10.68, 18.27], [-1.94, 16.49, 18.44], [0.0, 13.85, 18.61], [0.0, 11.59, 19.14], [-1.94, 10.25, 20.55], [0.0, 16.44, 21.08], [-1.94, 13.81, 21.25], [0.0, 11.17, 21.42], [0.0, 8.91, 21.95], [0.02, 16.01, 23.34], [0.06, 13.76, 23.86], [-1.92, 11.0, 24.07], [-0.07, 8.52, 24.25], [-1.87, 14.65, 24.7], [0.06, 13.26, 26.27], [0.42, 11.2, 27.19], [5.87, 8.09, 26.98], [-1.93, 14.13, 26.98], [-1.96, 11.84, 27.63], [5.8, 6.69, 6.6], [5.8, 4.45, 7.13], [3.87, 1.99, 7.4], [3.8, 7.52, 7.44], [3.86, 5.38, 7.94], [5.82, 4.14, 9.33], [5.82, 1.85, 9.73], [5.85, 7.63, 9.96], [3.87, 4.98, 10.28], [3.88, 2.8, 10.75], [5.83, 1.41, 12.11], [3.88, 7.6, 12.65], [5.83, 4.96, 12.81], [3.88, 2.32, 12.98], [3.88, 0.07, 13.52], [3.88, 7.17, 14.92], [3.88, 4.92, 15.46], [5.83, 2.28, 15.63], [5.83, 8.08, 15.79], [5.83, 5.83, 16.33], [3.88, 4.49, 17.73], [3.88, 2.24, 18.27], [3.88, 8.04, 18.44], [5.83, 5.4, 18.61], [5.83, 3.15, 19.14], [3.88, 1.81, 20.55], [5.83, 8.0, 21.08], [3.88, 5.36, 21.25], [5.83, 2.72, 21.42], [5.83, 0.47, 21.95], [5.82, 7.54, 23.34], [5.81, 5.26, 23.89], [3.86, 2.61, 24.05], [5.86, 0.27, 24.19], [3.9, 6.22, 24.77], [5.72, 4.77, 26.4], [5.73, 2.99, 27.71], [-0.11, 16.71, 26.88], [3.87, 5.97, 26.98], [3.33, 3.52, 27.78], [3.86, 15.13, 6.6], [3.86, 12.89, 7.13], [1.93, 10.44, 7.4], [1.86, 15.97, 7.44], [1.92, 13.82, 7.94], [3.88, 12.58, 9.33], [3.88, 10.29, 9.73], [3.91, 16.08, 9.96], [1.93, 13.43, 10.28], [1.93, 11.24, 10.75], [3.88, 9.85, 12.11], [1.94, 16.04, 12.65], [3.88, 13.4, 12.81], [1.94, 10.76, 12.98], [1.94, 8.51, 13.52], [1.94, 15.61, 14.92], [1.94, 13.36, 15.46], [3.88, 10.72, 15.63], [3.88, 16.53, 15.79], [3.88, 14.27, 16.33], [1.94, 12.93, 17.73], [1.94, 10.68, 18.27], [1.94, 16.49, 18.44], [3.88, 13.85, 18.61], [3.88, 11.59, 19.14], [1.94, 10.25, 20.55], [3.88, 16.44, 21.08], [1.94, 13.81, 21.25], [3.88, 11.17, 21.42], [3.88, 8.91, 21.95], [3.89, 16.04, 23.36], [3.91, 13.82, 23.81], [1.95, 11.08, 24.14], [3.88, 8.5, 24.19], [1.94, 14.7, 24.73], [4.03, 13.28, 26.0], [4.02, 11.17, 26.49], [1.98, 8.39, 26.85], [1.84, 14.69, 26.91], [2.37, 12.13, 27.71], [5.18, 8.86, 51.0], [-1.35, 6.45, 50.4], [3.83, 6.45, 48.27], [5.09, 8.86, 46.25], [-1.43, 6.45, 45.33], [5.14, 8.86, 43.35], [-1.38, 6.45, 42.43], [3.8, 6.45, 40.39], [5.09, 8.86, 38.35], [-1.43, 6.45, 37.43], [5.14, 8.86, 35.44], [-1.38, 6.45, 34.52], [3.71, 6.5, 32.37], [4.78, 9.11, 30.67], [-1.54, 7.13, 29.49], [-2.58, 13.69, 51.0], [-1.35, 11.28, 50.4], [3.83, 11.28, 48.27], [-2.68, 13.69, 46.25], [-1.43, 11.27, 45.33], [-2.62, 13.69, 43.35], [-1.38, 11.28, 42.43], [3.8, 11.28, 40.39], [-2.68, 13.69, 38.35], [-1.43, 11.27, 37.43], [-2.62, 13.69, 35.44], [-1.38, 11.28, 34.52], [3.67, 11.36, 32.55], [-2.76, 14.02, 30.35], [-1.9, 11.45, 29.55], [1.3, 11.28, 51.0], [2.53, 8.86, 50.4], [-0.05, 8.86, 48.27], [1.21, 11.28, 46.25], [2.45, 8.86, 45.33], [1.26, 11.28, 43.35], [2.5, 8.86, 42.43], [-0.09, 8.86, 40.39], [1.21, 11.28, 38.35], [2.45, 8.86, 37.43], [1.26, 11.28, 35.44], [2.5, 8.86, 34.52], [-0.2, 8.75, 32.49], [0.79, 11.04, 30.39], [2.27, 8.7, 29.46], [1.3, 1.63, 51.0], [-1.35, 16.1, 50.4], [3.83, 16.1, 48.27], [1.21, 1.62, 46.25], [-1.43, 16.1, 45.33], [1.26, 1.62, 43.35], [-1.38, 16.1, 42.43], [3.8, 16.1, 40.39], [1.21, 1.62, 38.35], [-1.43, 16.1, 37.43], [1.26, 1.62, 35.44], [-1.38, 16.1, 34.52], [3.81, 16.12, 32.62], [1.27, 1.59, 30.6], [-0.99, 16.54, 29.4], [1.3, 16.1, 51.0], [2.53, 13.69, 50.4], [-0.05, 13.69, 48.27], [1.21, 16.1, 46.25], [2.45, 13.69, 45.33], [1.26, 16.1, 43.35], [2.5, 13.69, 42.43], [-0.09, 13.69, 40.39], [1.21, 16.1, 38.35], [2.45, 13.69, 37.43], [1.26, 16.1, 35.44], [2.5, 13.69, 34.52], [-0.17, 13.62, 32.41], [1.35, 15.7, 30.48], [2.51, 13.02, 29.5], [1.3, 6.45, 51.0], [2.53, 4.04, 50.4], [-0.05, 4.04, 48.27], [1.21, 6.45, 46.25], [2.45, 4.04, 45.33], [1.26, 6.45, 43.35], [2.5, 4.04, 42.43], [-0.09, 4.04, 40.39], [1.21, 6.45, 38.35], [2.45, 4.04, 37.43], [1.26, 6.45, 35.44], [2.5, 4.04, 34.52], [-0.06, 4.02, 32.43], [1.07, 6.34, 30.34], [2.49, 3.89, 29.52], [5.18, 4.04, 51.0], [6.42, 1.62, 50.4], [3.83, 1.63, 48.27], [5.09, 4.04, 46.25], [6.34, 1.62, 45.33], [5.14, 4.04, 43.35], [6.39, 1.62, 42.43], [3.8, 1.62, 40.39], [5.09, 4.04, 38.35], [6.34, 1.62, 37.43], [5.14, 4.04, 35.44], [6.39, 1.62, 34.52], [3.96, 1.58, 32.34], [5.23, 4.38, 30.25], [3.6, 16.64, 29.27]], "relaxed_positions_A": [[1.91, 6.69, 6.6], [1.92, 4.45, 7.13], [-0.01, 1.99, 7.4], [-0.08, 7.52, 7.44], [-0.02, 5.38, 7.94], [1.93, 4.14, 9.33], [1.94, 1.85, 9.73], [1.97, 7.63, 9.96], [-0.01, 4.98, 10.28], [-0.01, 2.8, 10.75], [1.94, 1.41, 12.11], [0.0, 7.6, 12.65], [1.94, 4.96, 12.81], [0.0, 2.32, 12.98], [0.0, 0.07, 13.52], [0.0, 7.17, 14.92], [0.0, 4.92, 15.46], [1.94, 2.28, 15.63], [1.94, 8.08, 15.79], [1.94, 5.83, 16.33], [0.0, 4.49, 17.73], [0.0, 2.24, 18.27], [0.0, 8.04, 18.44], [1.94, 5.4, 18.61], [1.94, 3.15, 19.14], [0.0, 1.81, 20.55], [1.94, 8.0, 21.08], [0.0, 5.36, 21.25], [1.94, 2.72, 21.42], [1.94, 0.47, 21.95], [1.96, 7.57, 23.37], [1.91, 5.37, 23.81], [-0.06, 2.63, 23.97], [2.01, 0.02, 24.19], [-0.03, 6.19, 24.71], [1.94, 4.89, 26.0], [1.82, 2.74, 26.53], [3.89, 16.69, 26.76], [0.13, 5.88, 27.04], [0.19, 3.64, 27.64], [-0.03, 15.13, 6.6], [-0.02, 12.89, 7.13], [-1.95, 10.44, 7.4], [-2.02, 15.97, 7.44], [-1.96, 13.82, 7.94], [-0.01, 12.58, 9.33], [-0.0, 10.29, 9.73], [0.03, 16.08, 9.96], [-1.95, 13.43, 10.28], [-1.95, 11.24, 10.75], [0.0, 9.85, 12.11], [-1.94, 16.04, 12.65], [0.0, 13.4, 12.81], [-1.94, 10.76, 12.98], [-1.94, 8.51, 13.52], [-1.94, 15.61, 14.92], [-1.94, 13.36, 15.46], [0.0, 10.72, 15.63], [0.0, 16.53, 15.79], [0.0, 14.27, 16.33], [-1.94, 12.93, 17.73], [-1.94, 10.68, 18.27], [-1.94, 16.49, 18.44], [0.0, 13.85, 18.61], [0.0, 11.59, 19.14], [-1.94, 10.25, 20.55], [0.0, 16.44, 21.08], [-1.94, 13.81, 21.25], [0.0, 11.17, 21.42], [0.0, 8.91, 21.95], [0.02, 16.02, 23.33], [0.05, 13.78, 23.92], [-1.92, 11.02, 24.06], [-0.08, 8.52, 24.25], [-1.88, 14.66, 24.69], [0.06, 13.28, 26.31], [0.37, 11.21, 27.17], [5.88, 8.12, 26.97], [-1.95, 14.17, 27.03], [-1.96, 11.84, 27.64], [5.8, 6.69, 6.6], [5.8, 4.45, 7.13], [3.87, 1.99, 7.4], [3.8, 7.52, 7.44], [3.86, 5.38, 7.94], [5.82, 4.14, 9.33], [5.82, 1.85, 9.73], [5.85, 7.63, 9.96], [3.87, 4.98, 10.28], [3.88, 2.8, 10.75], [5.83, 1.41, 12.11], [3.88, 7.6, 12.65], [5.83, 4.96, 12.81], [3.88, 2.32, 12.98], [3.88, 0.07, 13.52], [3.88, 7.17, 14.92], [3.88, 4.92, 15.46], [5.83, 2.28, 15.63], [5.83, 8.08, 15.79], [5.83, 5.83, 16.33], [3.88, 4.49, 17.73], [3.88, 2.24, 18.27], [3.88, 8.04, 18.44], [5.83, 5.4, 18.61], [5.83, 3.15, 19.14], [3.88, 1.81, 20.55], [5.83, 8.0, 21.08], [3.88, 5.36, 21.25], [5.83, 2.72, 21.42], [5.83, 0.47, 21.95], [5.81, 7.54, 23.34], [5.82, 5.27, 23.98], [3.86, 2.6, 24.02], [5.86, 0.26, 24.19], [3.9, 6.22, 24.8], [5.71, 4.79, 26.39], [5.8, 3.02, 27.73], [-0.11, 16.72, 26.87], [3.86, 5.93, 27.01], [3.34, 3.55, 27.8], [3.86, 15.13, 6.6], [3.86, 12.89, 7.13], [1.93, 10.44, 7.4], [1.86, 15.97, 7.44], [1.92, 13.82, 7.94], [3.88, 12.58, 9.33], [3.88, 10.29, 9.73], [3.91, 16.08, 9.96], [1.93, 13.43, 10.28], [1.93, 11.24, 10.75], [3.88, 9.85, 12.11], [1.94, 16.04, 12.65], [3.88, 13.4, 12.81], [1.94, 10.76, 12.98], [1.94, 8.51, 13.52], [1.94, 15.61, 14.92], [1.94, 13.36, 15.46], [3.88, 10.72, 15.63], [3.88, 16.53, 15.79], [3.88, 14.27, 16.33], [1.94, 12.93, 17.73], [1.94, 10.68, 18.27], [1.94, 16.49, 18.44], [3.88, 13.85, 18.61], [3.88, 11.59, 19.14], [1.94, 10.25, 20.55], [3.88, 16.44, 21.08], [1.94, 13.81, 21.25], [3.88, 11.17, 21.42], [3.88, 8.91, 21.95], [3.88, 16.05, 23.35], [3.91, 13.84, 23.85], [1.96, 11.08, 24.13], [3.88, 8.49, 24.2], [1.94, 14.71, 24.75], [4.02, 13.29, 26.03], [4.0, 11.2, 26.53], [1.96, 8.36, 26.84], [1.84, 14.69, 26.96], [2.35, 12.11, 27.73], [5.18, 8.87, 51.03], [-1.36, 6.45, 50.43], [3.82, 6.46, 48.3], [5.08, 8.87, 46.29], [-1.44, 6.45, 45.37], [5.14, 8.87, 43.38], [-1.39, 6.45, 42.46], [3.79, 6.45, 40.42], [5.08, 8.87, 38.38], [-1.44, 6.45, 37.46], [5.14, 8.87, 35.48], [-1.39, 6.45, 34.56], [3.7, 6.52, 32.45], [4.77, 9.11, 30.67], [-1.57, 7.11, 29.52], [-2.59, 13.69, 51.03], [-1.36, 11.28, 50.43], [3.82, 11.28, 48.3], [-2.68, 13.69, 46.29], [-1.44, 11.28, 45.37], [-2.63, 13.69, 43.38], [-1.39, 11.28, 42.46], [3.79, 11.28, 40.42], [-2.68, 13.69, 38.38], [-1.44, 11.28, 37.46], [-2.63, 13.69, 35.48], [-1.39, 11.28, 34.56], [3.66, 11.34, 32.62], [-2.74, 14.06, 30.3], [-1.9, 11.46, 29.57], [1.29, 11.28, 51.03], [2.53, 8.87, 50.43], [-0.06, 8.87, 48.3], [1.2, 11.28, 46.29], [2.44, 8.86, 45.37], [1.25, 11.28, 43.38], [2.5, 8.87, 42.46], [-0.09, 8.87, 40.42], [1.2, 11.28, 38.38], [2.44, 8.86, 37.46], [1.25, 11.28, 35.48], [2.5, 8.87, 34.56], [-0.21, 8.79, 32.53], [0.79, 11.04, 30.38], [2.28, 8.73, 29.44], [1.29, 1.63, 51.03], [-1.36, 16.1, 50.43], [3.82, 16.11, 48.3], [1.2, 1.63, 46.29], [-1.44, 16.1, 45.37], [1.25, 1.63, 43.38], [-1.39, 16.1, 42.46], [3.79, 16.1, 40.42], [1.2, 1.63, 38.38], [-1.44, 16.1, 37.46], [1.25, 1.63, 35.48], [-1.39, 16.1, 34.56], [3.8, 16.13, 32.65], [1.25, 1.62, 30.58], [-0.97, 16.6, 29.39], [1.29, 16.11, 51.03], [2.53, 13.69, 50.43], [-0.06, 13.69, 48.3], [1.2, 16.1, 46.29], [2.44, 13.69, 45.37], [1.25, 16.1, 43.38], [2.5, 13.69, 42.46], [-0.09, 13.69, 40.42], [1.2, 16.1, 38.38], [2.44, 13.69, 37.46], [1.25, 16.1, 35.48], [2.5, 13.69, 34.56], [-0.18, 13.64, 32.47], [1.35, 15.7, 30.47], [2.49, 13.03, 29.52], [1.29, 6.46, 51.03], [2.53, 4.04, 50.43], [-0.06, 4.04, 48.3], [1.2, 6.45, 46.29], [2.44, 4.04, 45.37], [1.25, 6.45, 43.38], [2.5, 4.04, 42.46], [-0.09, 4.04, 40.42], [1.2, 6.45, 38.38], [2.44, 4.04, 37.46], [1.25, 6.45, 35.48], [2.5, 4.04, 34.56], [-0.07, 4.03, 32.48], [1.07, 6.36, 30.3], [2.5, 3.91, 29.55], [5.18, 4.04, 51.03], [6.41, 1.63, 50.43], [3.82, 1.63, 48.3], [5.08, 4.04, 46.29], [6.33, 1.63, 45.37], [5.14, 4.04, 43.38], [6.38, 1.63, 42.46], [3.79, 1.63, 40.42], [5.08, 4.04, 38.38], [6.33, 1.63, 37.46], [5.14, 4.04, 35.48], [6.38, 1.63, 34.56], [3.91, 1.59, 32.44], [5.22, 4.39, 30.28], [3.61, 16.65, 29.28]], "largest_force_eV_per_A": 0.035}, "notes_on_the_results": {"warnings": ["The joined cell has rearranged, moving an atom of Mg in SrMg₂Sb₂ by 2.2 Å, and another search could end elsewhere.", "The comparison with measurements had no search of the whole zone, and took every spin–orbit shift from r²SCAN, so it doesn't test how the edges of Bi₂O₂Se are found here."], "why_null": "Values of valence_offset_eV, conduction_offset_eV, interface_dipole_eV and alignment that aren't known to be sound are left out."}, "run_times": ["structure search with the learned potential PET-MAD and D3 (265 atoms): 490 s on 16 vCPUs (AMD EPYC).", "r²SCAN+rVV10 potentials and edges of a bulk crystal in our DFT code, 2 runs (5 atoms): 5 to 6 s each on 16 vCPUs (AMD EPYC).", "HSE06 band edges of a bulk crystal in our DFT code, 2 runs (5 atoms): 6 to 12 s each on 16 vCPUs (AMD EPYC).", "r²SCAN+rVV10 relaxation of a slab in our DFT code, 3 runs (105 to 265 atoms): 202 to 4,532 s each on 16 vCPUs (AMD EPYC, Intel Xeon).", "r²SCAN+rVV10 single point of a slab in our DFT code (265 atoms): 444 s on 60 vCPUs (AMD EPYC).", "r²SCAN+rVV10 single point of a slab in our DFT code, 2 runs (105 to 160 atoms): 230 to 285 s each on 16 vCPUs (AMD EPYC, Intel Xeon).", "HSE06 band edges of Bi₂O₂Se, at listed points and over the zone, in our DFT code (5 atoms): 14 s on 16 vCPUs (AMD EPYC).", "HSE06 band edges of Bi₂O₂Se over the zone, without and with spin–orbit coupling, each started from r²SCAN, in our DFT code (5 atoms): 34 s on 16 vCPUs (Intel Xeon).", "HSE06 band edges of SrMg₂Sb₂, at listed points and over the zone, in our DFT code (5 atoms): 20 s on 16 vCPUs (Intel Xeon)."]}